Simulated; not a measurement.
{"material": "F-43m BeSe(110) on I4₁/a SrZnF₄(112)", "family": "junctions of semiconductors and insulators", "design": {"substrate": "SrZnF4", "film": "BeSe", "fit": 1}, "method": "One abrupt interface between two stoichiometric slabs in vacuum, at 0 K, with the film strained to the substrate. Indices are on the axes of each space group's standard setting. Each crystal was relaxed beforehand in r²SCAN+rVV10 in VASP. The learned potential PET-MAD ranked its faces and endings, and with D3 chose the arrangement, and but for magnetic metals and some other magnets set the film's thinning and inner displacements and each slab's far face, which DFT holds as they are. r²SCAN+rVV10 in our DFT code (PAW, 480 eV, dipole correction) relaxed up to 6 Å on each side of the interface, and the same atoms of each slab alone, for up to three pairs of endings. The values are those of the pair with the highest work of separation less the cost of its two cuts, which is the potential's less what the bare slabs gain in DFT. Band edges are those of the unstrained bulk crystals in HSE06, plus any spin–orbit shift from r²SCAN in VASP, lined up by the atoms' potentials in each slab's middle, and followed to the interface along any field there.", "check_against_measurements": {"summary": "The valence offsets were compared with published measurements on 103 pairs, whatever face was measured, and the conduction offsets on 40, many of them derived from measured gaps. They were 0.91 and 0.93 eV off (root mean square). Half of the valence offsets were within 0.38 eV, but 19 missed by over 1 eV, and the worst by 3.9 eV. Sorted afterwards, those with a face that is said to be made neutral by a partly filled plane, or with a warning of a field, did no better than predicting no change, and those with a gap of over 6 eV were about 1.2 eV off. The work and the dipole are unchecked. About a fifth of the library was added after this comparison: most of its magnets, ordered alloys and semimetals, every crystal of over 24 atoms, and those with Pr, Nd or a noble gas.", "properties": {"valence offset": {"bar": "missed, with a mean error in a change of 0.92 eV, against a bar of 0.35 and 1.76 for predicting no change", "least_change_taken_as_resolved": "0.95 eV"}, "conduction offset": {"bar": "missed, with a mean error in a change of 0.70 eV, against a bar of 0.35 and 1.42 for predicting no change", "least_change_taken_as_resolved": "0.95 eV"}}}, "known_limit": "Our DFT code often warns that a k-mesh, which is shifted off Γ, lacks the crystal's symmetry. For 107 bulk crystals with that warning, the HSE06 gaps were within 0.1 eV of VASP's. Its effect on the slabs is untested.", "warnings": ["Nothing tests how far the two crystals would react in time, or whether this interface could be grown. Other faces, endings or oxygen contents can give very different values."], "caution": "Some of these results are doubtful; see the notes after them.", "substrate": {"formula": "SrZnF4", "space_group": "I4_1/a", "lattice_lengths_A": [5.427, 5.427, 11.55], "face": "(112)", "cells_in_the_ending": 1, "outer_planes_before_relaxing": "F, F₂ at 0.5 Å, Sr₂Zn₂F at 1.2 Å, F at 1.6 Å", "on_the_relaxed_bare_face": "each element's outermost atom lies at a depth of 0.0 Å for F, 1.2 Å for Sr and 1.3 Å for Zn", "hse06_gap_eV": 7.66, "r2scan_rvv10_gap_without_spin_orbit_coupling_eV": 5.89, "spin_orbit_coupling_included": true, "bare_ionisation_energy_eV": 9.89, "bare_electron_affinity_eV": 2.24}, "film": {"formula": "BeSe", "space_group": "F-43m", "lattice_lengths_A": [5.156, 5.156, 5.156], "face": "(110)", "cells_in_the_ending": 1, "outer_planes_before_relaxing": "BeSe, BeSe at 1.8 Å", "on_the_relaxed_bare_face": "each element's outermost atom lies at a depth of 0.0 Å for Se and 0.6 Å for Be", "note": "The lattice lengths are the unstrained crystal's, and the bare levels the strained film's.", "hse06_gap_eV": 3.34, "r2scan_rvv10_gap_without_spin_orbit_coupling_eV": 3.06, "spin_orbit_coupling_included": true, "bare_ionisation_energy_eV": 6.25, "bare_electron_affinity_eV": 2.91}, "fit": "6 cells of BeSe(110) on 2 of SrZnF₄(112), with [1-10] along [11-1], in 106.4 Å² and 264 atoms; the film is strained by −0.8% and −4.9% in the plane and +1.1% along its normal", "values": {"valence_offset_eV": 4.44, "conduction_offset_eV": 0.12, "work_of_separation_J_per_m2": 1.13, "shortest_distance_across_A": 1.53, "interface_dipole_eV": 0.79, "alignment": "between types I and II, as the two conduction edges are nearly level"}, "standard_errors": {}, "definitions": {"valence_offset_eV": "The film's valence edge less the substrate's.", "conduction_offset_eV": "The film's conduction edge less the substrate's.", "work_of_separation_J_per_m2": "The energy to part the interface into two relaxed slabs, with the film still strained.", "shortest_distance_across_A": "The shortest distance between an atom of the substrate and one of the film.", "interface_dipole_eV": "How far joining raises the film's levels against the substrate's, from where a common vacuum level puts them."}, "search": ["the learned potential PET-MAD, with D3's dispersion, relaxed 32 placings, and has a work of separation of 1.23 J/m² for this one", "SrZnF₄ ends, before relaxing and in one cell of its face, in F, F₂ at 0.5 Å, Sr₂Zn₂F at 1.2 Å, F at 1.6 Å", "BeSe ends, before relaxing and in one cell of its face, in BeSe, BeSe at 1.8 Å"], "other_endings": [], "bonding": "shortest distance across 1.53 Å (Be–F, the film's atom first); contacts within 1.17 times their covalent radii and 0.7 Å of both atoms' shortest: Be–F 4.7 per nm² at 1.53–1.59 Å, Se–Zn 1.9 per nm² at 2.36–2.45 Å, Se–Sr 3.8 per nm² at 3.03–3.24 Å", "structure": {"cell_A": [[6.934, 0.0, 0.0], [0.0, 15.349, 0.0], [0.0, 0.0, 50.4]], "symbols": "F F F F Sr Sr Zn Zn F F F F F F F F Sr Sr Zn Zn F F F F F F F F Sr Sr Zn Zn F F F F F F F F Sr Sr Zn Zn F F F F F F F F Sr Sr Zn Zn F F F F F F F F Sr Sr Zn Zn F F F F F F F F Sr Sr Zn Zn F F F F F F F F Sr Sr Zn Zn F F F F F F F F Sr Sr Zn Zn F F F F F F F F Sr Sr Zn Zn F F F F F F F F Sr Sr Zn Zn F F F F F F F F Sr Sr Zn Zn F F F F Be Se Be Se Be Se Be Se Be Se Be Se Be Se Be Se Be Se Be Se Be Se Be Se Be Se Be Se Be Se Be Se Be Se Be Se Be Se Be Se Be Se Be Se Be Se Be Se Be Se Be Se Be Se Be Se Be Se Be Se Be Se Be Se Be Se Be Se Be Se Be Se Be Se Be Se Be Se Be Se Be Se Be Se Be Se Be Se Be Se Be Se Be Se Be Se Be Se Be Se Be Se Be Se Be Se Be Se Be Se Be Se Be Se Be Se Be Se Be Se", "substrate_atoms": 144, "positions_from_the_learned_potential_A": [[0.67, 4.0, 7.13], [3.84, 6.05, 7.22], [1.49, 0.56, 7.18], [4.16, 1.64, 7.61], [6.6, 1.85, 8.02], [3.05, 3.9, 8.0], [6.7, 5.42, 8.28], [3.12, 7.64, 7.94], [5.43, 4.03, 8.54], [1.59, 5.68, 8.89], [6.09, 7.19, 8.72], [1.68, 2.37, 9.34], [3.29, 7.49, 9.88], [5.97, 2.14, 10.38], [3.55, 4.12, 10.46], [6.38, 5.35, 10.81], [1.92, 5.79, 11.24], [5.37, 15.29, 11.17], [1.92, 1.93, 11.18], [5.3, 3.76, 11.17], [0.88, 0.33, 11.49], [3.63, 1.6, 11.98], [1.25, 3.53, 12.02], [3.97, 6.08, 12.5], [5.43, 3.52, 13.09], [1.22, 6.07, 13.57], [5.77, 0.32, 13.61], [1.58, 1.61, 14.11], [4.03, 1.92, 14.4], [0.56, 3.84, 14.4], [4.03, 5.76, 14.4], [0.56, 0.0, 14.4], [3.02, 4.15, 14.68], [5.76, 5.43, 15.18], [3.37, 7.36, 15.22], [6.1, 2.24, 15.7], [0.62, 7.35, 16.29], [3.34, 2.23, 16.77], [0.96, 4.16, 16.81], [3.7, 5.45, 17.3], [6.15, 5.76, 17.59], [2.69, 0.0, 17.59], [6.15, 1.92, 17.59], [2.69, 3.84, 17.59], [5.14, 0.31, 17.88], [0.95, 1.6, 18.38], [5.5, 3.53, 18.41], [1.29, 6.08, 18.89], [2.74, 3.52, 19.49], [5.43, 6.05, 19.94], [3.19, 0.48, 20.05], [5.84, 1.65, 20.64], [1.39, 1.97, 20.79], [4.77, 3.85, 20.72], [1.16, 5.78, 20.78], [4.93, 15.32, 20.66], [0.28, 4.1, 20.95], [2.99, 5.57, 21.32], [0.3, 7.35, 21.48], [3.19, 3.0, 22.64], [4.79, 7.72, 22.81], [0.8, 2.31, 23.18], [5.3, 4.83, 22.84], [0.78, 5.28, 23.52], [3.16, 5.36, 23.69], [0.01, 0.07, 23.7], [3.4, 1.92, 24.25], [6.56, 3.68, 23.81], [2.48, 0.27, 23.75], [5.31, 1.97, 23.79], [2.16, 3.87, 25.41], [5.37, 4.03, 25.39], [0.67, 11.68, 7.13], [3.84, 13.72, 7.22], [1.49, 8.24, 7.18], [4.16, 9.31, 7.61], [6.6, 9.52, 8.02], [3.05, 11.57, 8.0], [6.7, 13.1, 8.28], [3.12, 15.32, 7.94], [5.43, 11.71, 8.54], [1.59, 13.35, 8.89], [6.09, 14.86, 8.72], [1.68, 10.05, 9.34], [3.29, 15.17, 9.88], [5.97, 9.82, 10.38], [3.55, 11.79, 10.46], [6.38, 13.03, 10.81], [1.92, 13.46, 11.24], [5.37, 7.61, 11.17], [1.92, 9.6, 11.18], [5.3, 11.44, 11.17], [0.88, 8.0, 11.49], [3.63, 9.27, 11.98], [1.25, 11.2, 12.02], [3.97, 13.75, 12.5], [5.43, 11.19, 13.09], [1.22, 13.74, 13.57], [5.77, 8.0, 13.61], [1.58, 9.28, 14.11], [4.03, 9.59, 14.4], [0.56, 11.51, 14.4], [4.03, 13.43, 14.4], [0.56, 7.67, 14.4], [3.02, 11.82, 14.68], [5.76, 13.11, 15.18], [3.37, 15.04, 15.22], [6.1, 9.92, 15.7], [0.62, 15.03, 16.29], [3.34, 9.9, 16.77], [0.96, 11.83, 16.81], [3.7, 13.12, 17.3], [6.15, 13.43, 17.59], [2.69, 7.67, 17.59], [6.15, 9.59, 17.59], [2.69, 11.51, 17.59], [5.14, 7.98, 17.88], [0.95, 9.27, 18.38], [5.5, 11.2, 18.41], [1.29, 13.75, 18.89], [2.74, 11.19, 19.49], [5.47, 13.67, 19.93], [3.16, 8.15, 20.09], [5.8, 9.33, 20.54], [1.33, 9.58, 20.85], [4.8, 11.49, 20.82], [1.34, 13.35, 20.74], [4.9, 7.65, 20.8], [0.32, 11.8, 21.11], [3.03, 13.08, 21.57], [0.67, 15.03, 21.42], [3.26, 10.21, 22.46], [4.94, 14.83, 22.53], [0.39, 9.93, 23.22], [5.32, 12.0, 23.25], [1.08, 13.15, 23.79], [3.5, 13.42, 23.9], [0.01, 7.63, 23.95], [3.51, 8.95, 23.88], [0.02, 11.57, 24.16], [2.28, 7.59, 23.28], [5.08, 9.13, 25.18], [2.07, 9.1, 25.33], [5.4, 14.28, 25.34], [0.17, 7.78, 42.69], [5.37, 8.83, 43.27], [5.37, 9.95, 41.35], [0.17, 6.16, 41.27], [0.17, 7.41, 39.43], [5.37, 8.73, 39.46], [5.37, 9.96, 37.62], [0.17, 6.17, 37.62], [0.17, 7.41, 35.77], [5.37, 8.72, 35.77], [5.37, 9.96, 33.93], [0.17, 6.17, 33.93], [0.17, 7.41, 32.09], [5.37, 8.72, 32.09], [5.36, 9.95, 30.22], [0.17, 6.19, 30.27], [0.18, 7.4, 28.39], [5.36, 8.73, 28.39], [5.2, 9.96, 26.51], [0.27, 6.16, 26.61], [0.17, 2.67, 42.69], [5.37, 3.71, 43.27], [5.37, 4.84, 41.35], [0.17, 1.05, 41.27], [0.17, 2.3, 39.43], [5.37, 3.62, 39.46], [5.37, 4.85, 37.62], [0.17, 1.05, 37.62], [0.17, 2.29, 35.77], [5.37, 3.61, 35.77], [5.37, 4.85, 33.93], [0.17, 1.05, 33.93], [0.17, 2.29, 32.09], [5.37, 3.61, 32.09], [5.37, 4.87, 30.27], [0.17, 1.05, 30.27], [0.17, 2.34, 28.45], [5.38, 3.64, 28.46], [5.41, 4.94, 26.61], [0.15, 1.19, 26.56], [0.17, 12.9, 42.69], [5.37, 13.94, 43.27], [5.37, 15.07, 41.35], [0.17, 11.28, 41.27], [0.17, 12.53, 39.43], [5.37, 13.85, 39.46], [5.37, 15.08, 37.62], [0.17, 11.28, 37.62], [0.17, 12.52, 35.77], [5.37, 13.84, 35.77], [5.37, 15.08, 33.93], [0.17, 11.28, 33.93], [0.17, 12.52, 32.09], [5.37, 13.84, 32.09], [5.37, 15.08, 30.26], [0.16, 11.29, 30.23], [0.11, 12.51, 28.36], [5.35, 13.85, 28.43], [5.4, 15.1, 26.62], [0.11, 11.18, 26.51], [3.63, 7.78, 42.69], [1.9, 8.83, 43.27], [1.9, 9.95, 41.35], [3.64, 6.16, 41.27], [3.64, 7.41, 39.43], [1.9, 8.73, 39.46], [1.9, 9.96, 37.62], [3.64, 6.17, 37.62], [3.63, 7.41, 35.77], [1.9, 8.72, 35.77], [1.9, 9.96, 33.93], [3.64, 6.17, 33.93], [3.63, 7.41, 32.09], [1.9, 8.72, 32.09], [1.9, 9.97, 30.25], [3.64, 6.18, 30.26], [3.63, 7.41, 28.4], [1.91, 8.74, 28.44], [1.97, 9.97, 26.58], [3.69, 6.28, 26.54], [3.63, 2.67, 42.69], [1.9, 3.71, 43.27], [1.9, 4.84, 41.35], [3.64, 1.05, 41.27], [3.64, 2.3, 39.43], [1.9, 3.62, 39.46], [1.9, 4.85, 37.62], [3.64, 1.05, 37.62], [3.63, 2.29, 35.77], [1.9, 3.61, 35.77], [1.9, 4.85, 33.93], [3.64, 1.05, 33.93], [3.63, 2.29, 32.09], [1.9, 3.61, 32.09], [1.9, 4.88, 30.27], [3.64, 1.03, 30.25], [3.66, 2.35, 28.46], [1.92, 3.62, 28.48], [2.02, 4.81, 26.6], [3.64, 1.12, 26.57], [3.63, 12.9, 42.69], [1.9, 13.94, 43.27], [1.9, 15.07, 41.35], [3.64, 11.28, 41.27], [3.64, 12.53, 39.43], [1.9, 13.85, 39.46], [1.9, 15.08, 37.62], [3.64, 11.28, 37.62], [3.63, 12.52, 35.77], [1.9, 13.84, 35.77], [1.9, 15.08, 33.93], [3.64, 11.28, 33.93], [3.63, 12.52, 32.09], [1.9, 13.84, 32.09], [1.89, 15.08, 30.27], [3.63, 11.28, 30.25], [3.64, 12.5, 28.39], [1.88, 13.81, 28.43], [1.86, 0.12, 27.09], [3.58, 11.44, 26.48]], "relaxed_positions_A": [[0.67, 4.0, 7.13], [3.84, 6.05, 7.22], [1.49, 0.56, 7.18], [4.16, 1.64, 7.61], [6.6, 1.85, 8.02], [3.05, 3.9, 8.0], [6.7, 5.42, 8.28], [3.12, 7.64, 7.94], [5.43, 4.03, 8.54], [1.59, 5.68, 8.89], [6.09, 7.19, 8.72], [1.68, 2.37, 9.34], [3.29, 7.49, 9.88], [5.97, 2.14, 10.38], [3.55, 4.12, 10.46], [6.38, 5.35, 10.81], [1.92, 5.79, 11.24], [5.37, 15.29, 11.17], [1.92, 1.93, 11.18], [5.3, 3.76, 11.17], [0.88, 0.33, 11.49], [3.63, 1.6, 11.98], [1.25, 3.53, 12.02], [3.97, 6.08, 12.5], [5.43, 3.52, 13.09], [1.22, 6.07, 13.57], [5.77, 0.32, 13.61], [1.58, 1.61, 14.11], [4.03, 1.92, 14.4], [0.56, 3.84, 14.4], [4.03, 5.76, 14.4], [0.56, 0.0, 14.4], [3.02, 4.15, 14.68], [5.76, 5.43, 15.18], [3.37, 7.36, 15.22], [6.1, 2.24, 15.7], [0.62, 7.35, 16.29], [3.34, 2.23, 16.77], [0.96, 4.16, 16.81], [3.7, 5.45, 17.3], [6.15, 5.76, 17.59], [2.69, 0.0, 17.59], [6.15, 1.92, 17.59], [2.69, 3.84, 17.59], [5.14, 0.31, 17.88], [0.95, 1.6, 18.38], [5.5, 3.53, 18.41], [1.29, 6.08, 18.89], [2.74, 3.52, 19.49], [5.4, 6.05, 19.91], [3.19, 0.49, 20.02], [5.84, 1.64, 20.58], [1.4, 1.97, 20.82], [4.77, 3.85, 20.73], [1.17, 5.78, 20.8], [4.93, 15.32, 20.67], [0.28, 4.09, 20.87], [3.01, 5.61, 21.29], [0.28, 7.35, 21.44], [3.16, 3.03, 22.57], [4.79, 7.73, 22.8], [0.77, 2.35, 23.17], [5.31, 4.86, 22.82], [0.8, 5.3, 23.4], [3.18, 5.38, 23.67], [-0.02, 0.1, 23.68], [3.37, 1.94, 24.22], [6.57, 3.73, 23.83], [2.46, 0.31, 23.63], [5.27, 2.0, 23.71], [2.13, 3.87, 25.33], [5.33, 4.03, 25.34], [0.67, 11.68, 7.13], [3.84, 13.72, 7.22], [1.49, 8.24, 7.18], [4.16, 9.31, 7.61], [6.6, 9.52, 8.02], [3.05, 11.57, 8.0], [6.7, 13.1, 8.28], [3.12, 15.32, 7.94], [5.43, 11.71, 8.54], [1.59, 13.35, 8.89], [6.09, 14.86, 8.72], [1.68, 10.05, 9.34], [3.29, 15.17, 9.88], [5.97, 9.82, 10.38], [3.55, 11.79, 10.46], [6.38, 13.03, 10.81], [1.92, 13.46, 11.24], [5.37, 7.61, 11.17], [1.92, 9.6, 11.18], [5.3, 11.44, 11.17], [0.88, 8.0, 11.49], [3.63, 9.27, 11.98], [1.25, 11.2, 12.02], [3.97, 13.75, 12.5], [5.43, 11.19, 13.09], [1.22, 13.74, 13.57], [5.77, 8.0, 13.61], [1.58, 9.28, 14.11], [4.03, 9.59, 14.4], [0.56, 11.51, 14.4], [4.03, 13.43, 14.4], [0.56, 7.67, 14.4], [3.02, 11.82, 14.68], [5.76, 13.11, 15.18], [3.37, 15.04, 15.22], [6.1, 9.92, 15.7], [0.62, 15.03, 16.29], [3.34, 9.9, 16.77], [0.96, 11.83, 16.81], [3.7, 13.12, 17.3], [6.15, 13.43, 17.59], [2.69, 7.67, 17.59], [6.15, 9.59, 17.59], [2.69, 11.51, 17.59], [5.14, 7.98, 17.88], [0.95, 9.27, 18.38], [5.5, 11.2, 18.41], [1.29, 13.75, 18.89], [2.74, 11.19, 19.49], [5.41, 13.66, 19.89], [3.17, 8.16, 20.05], [5.79, 9.32, 20.49], [1.33, 9.57, 20.86], [4.79, 11.48, 20.83], [1.33, 13.36, 20.76], [4.88, 7.65, 20.8], [0.31, 11.79, 21.01], [3.04, 13.09, 21.55], [0.62, 15.04, 21.38], [3.26, 10.22, 22.45], [4.93, 14.82, 22.52], [0.35, 9.96, 23.16], [5.3, 12.03, 23.22], [1.05, 13.16, 23.67], [3.47, 13.44, 23.9], [0.02, 7.66, 23.93], [3.5, 8.96, 23.89], [-0.01, 11.6, 24.15], [2.28, 7.62, 23.2], [5.09, 9.12, 25.14], [2.02, 9.09, 25.28], [5.39, 14.28, 25.29], [0.15, 7.79, 42.68], [5.35, 8.84, 43.26], [5.35, 9.97, 41.34], [0.15, 6.18, 41.26], [0.15, 7.43, 39.42], [5.35, 8.75, 39.45], [5.35, 9.98, 37.61], [0.15, 6.18, 37.61], [0.15, 7.42, 35.77], [5.35, 8.74, 35.76], [5.35, 9.98, 33.92], [0.15, 6.18, 33.92], [0.15, 7.42, 32.08], [5.35, 8.74, 32.08], [5.35, 9.96, 30.21], [0.15, 6.19, 30.24], [0.17, 7.4, 28.36], [5.35, 8.73, 28.36], [5.2, 9.96, 26.48], [0.24, 6.16, 26.56], [0.15, 2.68, 42.68], [5.35, 3.72, 43.26], [5.35, 4.85, 41.34], [0.15, 1.06, 41.26], [0.15, 2.31, 39.42], [5.35, 3.63, 39.45], [5.35, 4.86, 37.61], [0.15, 1.06, 37.61], [0.15, 2.3, 35.77], [5.35, 3.62, 35.76], [5.35, 4.86, 33.92], [0.15, 1.06, 33.92], [0.15, 2.3, 32.08], [5.35, 3.62, 32.08], [5.36, 4.88, 30.26], [0.15, 1.05, 30.25], [0.15, 2.34, 28.44], [5.36, 3.64, 28.44], [5.38, 4.93, 26.6], [0.13, 1.19, 26.53], [0.15, 12.91, 42.68], [5.35, 13.95, 43.26], [5.35, 15.08, 41.34], [0.15, 11.29, 41.26], [0.15, 12.54, 39.42], [5.35, 13.86, 39.45], [5.35, 15.09, 37.61], [0.15, 11.29, 37.61], [0.15, 12.53, 35.77], [5.35, 13.85, 35.76], [5.35, 15.09, 33.92], [0.15, 11.29, 33.92], [0.15, 12.53, 32.08], [5.35, 13.85, 32.08], [5.36, 15.08, 30.25], [0.15, 11.3, 30.21], [0.1, 12.52, 28.35], [5.33, 13.85, 28.4], [5.39, 15.1, 26.59], [0.1, 11.2, 26.48], [3.62, 7.79, 42.68], [1.89, 8.84, 43.26], [1.89, 9.97, 41.34], [3.62, 6.18, 41.26], [3.62, 7.43, 39.42], [1.89, 8.75, 39.45], [1.89, 9.98, 37.61], [3.62, 6.18, 37.61], [3.62, 7.42, 35.77], [1.89, 8.74, 35.76], [1.89, 9.98, 33.92], [3.62, 6.18, 33.92], [3.62, 7.42, 32.08], [1.89, 8.74, 32.08], [1.89, 9.97, 30.23], [3.62, 6.19, 30.25], [3.62, 7.41, 28.38], [1.89, 8.74, 28.4], [1.94, 9.96, 26.54], [3.66, 6.28, 26.52], [3.62, 2.68, 42.68], [1.89, 3.72, 43.26], [1.89, 4.85, 41.34], [3.62, 1.06, 41.26], [3.62, 2.31, 39.42], [1.89, 3.63, 39.45], [1.89, 4.86, 37.61], [3.62, 1.06, 37.61], [3.62, 2.3, 35.77], [1.89, 3.62, 35.76], [1.89, 4.86, 33.92], [3.62, 1.06, 33.92], [3.62, 2.3, 32.08], [1.89, 3.62, 32.08], [1.89, 4.88, 30.26], [3.62, 1.04, 30.23], [3.64, 2.35, 28.44], [1.9, 3.62, 28.45], [2.0, 4.8, 26.56], [3.63, 1.11, 26.52], [3.62, 12.91, 42.68], [1.89, 13.95, 43.26], [1.89, 15.08, 41.34], [3.62, 11.29, 41.26], [3.62, 12.54, 39.42], [1.89, 13.86, 39.45], [1.89, 15.09, 37.61], [3.62, 11.29, 37.61], [3.62, 12.53, 35.77], [1.89, 13.85, 35.76], [1.89, 15.09, 33.92], [3.62, 11.29, 33.92], [3.62, 12.53, 32.08], [1.89, 13.85, 32.08], [1.88, 15.09, 30.27], [3.62, 11.29, 30.23], [3.63, 12.5, 28.36], [1.87, 13.82, 28.41], [1.84, 0.12, 27.08], [3.57, 11.42, 26.44]], "largest_force_eV_per_A": 0.078}, "notes_on_the_results": {"warnings": ["The joined cell has rearranged, moving an atom of F in SrZnF₄ by 2.3 Å, and another search could end elsewhere.", "The crystals have begun to react or mix, and the values include that. These atoms have lost at least half of their shortest bonds to their own crystal, and are bonded to the other: 1 F of SrZnF₄ (from Zn to Be) and 1 F of SrZnF₄ (from Sr to Be)."]}, "run_times": ["structure search with the learned potential PET-MAD and D3 (264 atoms): 659 s on 16 vCPUs (Intel Xeon).", "r²SCAN+rVV10 potentials and edges of a bulk crystal in our DFT code, 2 runs (2 to 12 atoms): 5 to 11 s each on 16 vCPUs (Intel Xeon).", "HSE06 band edges of a bulk crystal in our DFT code, 2 runs (2 to 12 atoms): 9 to 19 s each on 16 vCPUs (AMD EPYC).", "r²SCAN+rVV10 relaxation of a slab in our DFT code, 3 runs (120 to 264 atoms): 86 to 1,005 s each on 16 vCPUs (Intel Xeon).", "r²SCAN+rVV10 single point of a slab in our DFT code, 3 runs (120 to 264 atoms): 72 to 605 s each on 16 vCPUs (Intel Xeon)."]}